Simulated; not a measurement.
{"series": "Interstitial F at the dislocations of W", "what_changes": "the dislocation", "about": "These values are gathered from the members' own records, and the series may have further members that aren't given here. A pair of members is compared in the methods that have both. The methods disagree on it if two put it in opposite orders, each by more than any stated margin, and it's otherwise too close to tell if one is within that margin. Signs are counted likewise. A percentage is null where the mean size is within the margin. Agreement between methods doesn't show that they're right.", "quantities": [{"quantity": "the binding energy at the best place found, in eV (positive for attraction)", "methods_and_checks": ["Plane-wave PAW DFT, on periodic arrays of dislocations 1 to 4 nm apart. PBEsol relaxed the structures, or RPBE those of Fe, Co and Ni, and the other methods are single points. This kind of calculation narrowly missed its check against measurements. r²SCAN gave 9 of 13 bindings within a factor of 1.5 (median error 18%), while H in Al, N in Fe, O in Ta and Ag in Al were 36 to 70% too weak. Differences between like cases had 13 of 16 signs right, but a median error of 53%, where 50% was allowed. That covers only the hosts Al, Fe, Ni, Cu, Ag, Ta and W."], "members": [{"member": "1/2⟨111⟩ 71° mixed dislocation", "PBEsol": 3.72, "r²SCAN": 3.82, "RPBE": 3.68}, {"member": "1/2⟨111⟩ edge dislocation", "PBEsol": 3.74, "r²SCAN": 3.92, "RPBE": 3.77}, {"member": "1/2⟨111⟩ screw dislocation", "PBEsol": 1.57, "r²SCAN": 1.52, "RPBE": 1.44}, {"member": "⟨100⟩ edge dislocation", "PBEsol": 4.87, "r²SCAN": 5.07, "RPBE": 4.88}], "agreement": {"margin": 0.03, "all methods": {"on_each_member's_sign": {"agree": 4, "disagree": 0}, "on_each_pair's_order": {"agree": 5, "disagree": 0, "too_close_to_tell": 1}}, "r²SCAN against PBEsol": {"on_each_member's_sign": {"agree": 4, "disagree": 0}, "on_each_pair's_order": {"agree": 5, "disagree": 0, "too_close_to_tell": 1}, "mean_difference": 0.107, "mean_absolute_difference_as_percent_of_the_mean_size": 3.8, "mean_absolute_difference_in_changes_between_members_as_percent_of_their_mean_size": 8.4}, "RPBE against PBEsol": {"on_each_member's_sign": {"agree": 4, "disagree": 0}, "on_each_pair's_order": {"agree": 5, "disagree": 0, "too_close_to_tell": 1}, "mean_difference": -0.0325, "mean_absolute_difference_as_percent_of_the_mean_size": 1.5, "mean_absolute_difference_in_changes_between_members_as_percent_of_their_mean_size": 5.3}}}]}